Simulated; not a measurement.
{"formula": "La3Ni4Sb4", "space_group": "Immm", "property": "Bader charges", "method": {"name": "r²SCAN, with Bader's analysis of the density", "program": "our DFT code", "known_error": "In our tests on over 100 crystals, our DFT code's and VASP's mean charges of an element differed by 0.01 e in the median, and by about 0.3 e at most, in perchlorates, where our DFT code's match a calculation with all the electrons."}, "notes": ["Sites are numbered by element in the order of the structure's list, and are given only where an element's atoms differ by 0.05 e or more.", "A Bader charge is not an oxidation state: in a salt it's usually smaller, and in an alloy it also counts how the atoms share the space.", "Our own script averages the atoms' charges, and gives any maximum of the density on a bond between two like atoms of a non-metal or metalloid to those atoms.", "Electrons between the atoms, as in an electride, count as an atom's unless the density has a maximum there.", "The values leave out spin–orbit coupling."], "values": {"mean_charges_e": {"La": 1.52, "Ni": -0.46, "Sb": -0.68}, "charges_of_unlike_sites_e": {"Ni1": -0.35, "Ni2": -0.57, "Sb1": -0.82, "Sb2": -0.54}, "mean_basin_volumes_Å3": {"La": 22.9, "Ni": 17.0, "Sb": 27.4}}, "structure": {"cell": {"a": 4.396, "b": 4.424, "c": 25.318}, "sites": [["La", "2a", 0, 0, 0], ["La", "4j", 0.5, 0, 0.3432], ["Ni", "4i", 0, 0, 0.2499], ["Ni", "4j", 0.5, 0, 0.0982], ["Sb", "4i", 0, 0, 0.442], ["Sb", "4j", 0.5, 0, 0.1978]], "relaxed_in": "r²SCAN", "starting_structure": "a guess, made by putting other elements into a known structure and scaling its cell"}, "ground_state": {"method": "r²SCAN", "program": "our DFT code", "energy_above_hull_meV_per_atom": 48, "magnetic_order": "none"}, "run_times": {"this_property": ["Our DFT code, r²SCAN single point with Bader charges (11 atoms, 400 k-points): 26 s on 16 vCPUs (Intel Xeon)."]}}